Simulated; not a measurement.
{"subject": "Diffusion of Th along the coincidence interface of Ir(111) with Al-terminated α-Al2O3(0001)", "series": ["Solutes and the host's own atoms diffusing along the coincidence interface of Ir(111) with Al-terminated α-Al2O3(0001), in which the moving element changes", "Diffusion of Th along interfaces of Ir (fcc), in which the liner or cap changes"], "method": "Plane-wave PAW r²SCAN, at a cutoff of 570 eV, with no spin–orbit coupling, zero-point energy, tunnelling or entropy. The periodic cell has 152 sites and one defect, 9.4 Å from its images. Its size is fixed, as are the atoms at its second interface, 13.1 Å away through the Ir and 9.5 Å on the other side. The perfect crystal's cell has 108 sites, and meshes that are about as dense. A learned potential proposed the defect's forms and the hops between them, some of several atoms at once, from 4.5 Å into the Ir, where heights are negative, to 1.0 Å beyond the interface. The guest wasn't tried on the sites of the Al2O3 or inside that, where it may lie lower. An optimiser of ours then relaxed on r²SCAN's forces the forms that might be lowest, and the forms and saddles of the lowest routes, aiming at 0.03 eV/Å, on 6 k-points and with a Gaussian smearing of 0.25 eV. Those runs had no spin. It passed by those of the host's hops that the potential, corrected by the case's DFT results, put about 0.3 eV or more under their route's top. Hops in which atoms pass from site to site in a ring round the cell were left out. Each relaxed hop was traced from end to end, in steps that move no atom by more than about 1 Å, so a short one may have no points but its ends and its top. No frequencies were calculated. Each energy is a single point on 36 k-points, with a search for lower electronic states, extrapolated from a smearing of 0.15 eV. There the program solves a few k-points and interpolates to the rest, and the search's trials take a coarser mesh. The other methods are such single points on r²SCAN's deciding structures, on 36 k-points, scaled to their own volume of Ir: PBEsol (510 eV, lengths × 0.9959) and RPBE (510 eV, lengths × 1.011). Lengths, charges and moments are r²SCAN's. A route is a chain of hops that carries Th on without end, at least partly along the named direction, and its migration barrier is its highest point over that defect's lowest form. A guest and its vacancy or extra atom travel together, within about half the cell's width, so routes on which they part are left out. Each activation energy counts from the lowest state in its own cell, so where the interface binds the mover it can have a higher one than the crystal and still carry more. An activation energy adds the cost of forming that defect from the lowest state of Th in the same cell, with the host's atoms taken from or given to the perfect crystal.", "known_errors": "In random cases without a gap, a second search, twice as hard and on another potential, changed the easiest direction's value by 0.03 eV on average (2% of the mean value), and by over 0.1 eV in 4 of 32, and the other direction's by 0.02 eV on average (1% of the mean value), and by over 0.1 eV in 3 of 32. In tests, mostly of metals' grain boundaries, a new search in a cell of about twice the area changed the easiest direction's value by 0.15 eV on average (8% of the mean value), and by over 0.1 eV in 7 of 12, and the other direction's by 0.13 eV on average (6% of the mean value), and by over 0.1 eV in 3 of 11. One ordered boundary or interface at 0 K isn't a real one, which is more disordered and has many routes.", "lab_check": "This sort missed its lab check, of activation energies along wires' interfaces. Differences between liners or caps were off by 0.39 eV, or 128% of their measured size. Real liners and caps are often amorphous, and ours are crystals.", "clean_interface": {"method": "r²SCAN", "surface_cells_of_wire_and_partner": [3, 1], "angle_between_their_shortest_lattice_vectors_deg": 30.0, "wire_strain_percent": 0, "partner_principal_strains_percent": [-1.1, -1.1], "wire_thickness_A": 13.1, "partner_thickness_A": 9.6, "wire_atoms_in_a_full_layer": 12, "wire_atoms_added_at_the_interface": 0, "wires_outer_layers": [{"atoms": 12, "spacing_from_the_partners_first_layer_A": 2.04}], "pairs_across_the_interface": {"Ir-Al": {"shortest_A": 2.61, "within_3.14_A": {"pairs_per_nm2": 15.6, "mean_A": 2.61}}, "Ir-O": {"shortest_A": 2.55}}, "work_of_separation_J_m2": 1.23, "work_of_parting_one_layer_within_the_wire_J_m2": 4.98, "found_by": "learned potentials' searches over translations and the number of the wire's atoms, with the lowest forms relaxed in r²SCAN. The orientation and termination were chosen, and the interface was kept sharp.", "works_between_the_materials": "They're of this form in a slab with the oxide's far face bare, since a second interface raises them."}, "in_the_perfect_crystal": [{"defect": "Th on a site", "searched": {"PET-MAD": {"starts": 5, "forms": 1}, "r²SCAN": {"forms": 1}}, "forms": [{"form": "A", "Th": {"neighbours_A": {"Ir": [2.81, 2.81, 2.81, 2.81, 2.81, 2.81, 2.81, 2.81, 2.81, 2.81, 2.81, 2.81]}, "next_atom_beyond_those_A": 3.84, "Voronoi_volume_A3": 15.7, "from_the_nearest_Ir_site_A": 0.0, "Bader_charge_e": 1.69}, "over_the_lowest_form_eV": {"r²SCAN": 0.0}}], "lowest_form_over_the_lowest_state_of_Th_here_eV": {"r²SCAN": 0.0, "PBEsol": 0.0, "RPBE": 0.0}}, {"defect": "Th in place of Ir, with one Ir vacancy", "searched": {"PET-MAD": {"starts": 20, "forms": 4, "paths": 8}, "r²SCAN": {"forms": 2, "paths": 2}}, "forms": [{"form": "A", "Th": {"neighbours_A": {"Ir": [2.68, 2.68, 2.69, 2.69, 2.84, 2.85, 3.01, 3.01, 3.01, 3.01, 3.19, 3.48, 3.48]}, "next_atom_beyond_those_A": 3.87, "Voronoi_volume_A3": 18.1, "from_the_nearest_Ir_site_A": 0.49, "Bader_charge_e": 1.76}, "emptiest_Ir_site_before_it_was_emptied": {"neighbours_A": {"Ir": [2.72, 2.72, 2.72, 2.72, 2.72, 2.72, 2.72, 2.72, 2.72, 2.72, 2.72, 2.72]}, "next_atom_beyond_those_A": 3.84, "Voronoi_volume_A3": 14.2}, "nearest_atom_to_that_site_now_A": 2.23, "Th_to_that_A": 2.23, "over_the_lowest_form_eV": {"r²SCAN": 0.0}}, {"form": "B", "Th": {"neighbours_A": {"Ir": [2.81, 2.81, 2.81, 2.81, 2.81, 2.82, 2.82, 2.82, 2.82, 2.82, 2.83, 2.83]}, "next_atom_beyond_those_A": 3.82, "Voronoi_volume_A3": 15.8, "from_the_nearest_Ir_site_A": 0.03, "Bader_charge_e": 1.68}, "emptiest_Ir_site_before_it_was_emptied": {"neighbours_A": {"Ir": [2.72, 2.72, 2.72, 2.72, 2.72, 2.72, 2.72, 2.72, 2.72, 2.72, 2.72, 2.72]}, "next_atom_beyond_those_A": 3.84, "Voronoi_volume_A3": 14.2}, "nearest_atom_to_that_site_now_A": 2.6, "Th_to_that_A": 4.68, "over_the_lowest_form_eV": {"r²SCAN": 1.18}}], "lowest_form_over_the_lowest_state_of_Th_here_eV": {"r²SCAN": 0.45, "PBEsol": 0.73, "RPBE": 0.51}, "main_hops": [{"hop": 1, "between_forms": ["A", "A"], "atoms_that_move_A": [["Th", 1.74]], "Th_at_the_top": {"neighbours_A": {"Ir": [2.58, 2.58, 2.58, 2.58]}, "next_atom_beyond_those_A": 3.07, "Voronoi_volume_A3": 19.2, "Bader_charge_e": 1.76}, "top_over_its_two_ends_eV": {"r²SCAN": [0.26, 0.26]}, "top_over_the_lowest_form_eV": {"r²SCAN": 0.26}}, {"hop": 2, "between_forms": ["A", "B"], "atoms_that_move_A": [["Ir", 2.57]], "Ir_at_the_top": {"neighbours_A": {"Ir": [2.47, 2.48, 2.52, 2.53, 2.87, 2.9, 2.99, 3.06], "Th": [3.1]}, "next_atom_beyond_those_A": 3.52, "Voronoi_volume_A3": 17.7, "Bader_charge_e": -0.05}, "top_over_its_two_ends_eV": {"r²SCAN": [2.54, 1.36]}, "top_over_the_lowest_form_eV": {"r²SCAN": 2.54}}], "lowest_route_in_any_direction": {"hops_in_a_repeat": 7, "repeat_A": 2.72, "highest_hop": 2, "migration_barrier_eV": {"r²SCAN": 2.54, "PBEsol": 2.65, "RPBE": 2.35}}}, {"defect": "Th as an interstitial, or on a site beside an interstitial Ir atom", "not_calculated": "The learned potential put this defect's forms, and any routes that it found, over 1 eV above another's."}], "at_the_interface": [{"defect": "Th on a site", "searched": {"PET-MAD": {"starts": 20, "forms": 4}, "r²SCAN": {"forms": 1}}, "forms": [{"form": "A", "Th": {"height_A": -0.46, "neighbours_A": {"O": [2.23]}, "next_atom_beyond_those_A": 2.73, "Voronoi_volume_A3": 16.8, "from_the_nearest_Ir_site_A": 0.64, "Bader_charge_e": 1.97}, "over_the_lowest_form_eV": {"r²SCAN": 0.0}}], "lowest_form_over_the_lowest_state_of_Th_here_eV": {"r²SCAN": 0.89, "PBEsol": 0.67, "RPBE": 0.73}}, {"defect": "Th in place of Ir, with one Ir vacancy", "searched": {"PET-MAD": {"starts": 82, "forms": 50, "paths": 101}, "r²SCAN": {"forms": 7, "paths": 4}}, "forms": [{"form": "A", "Th": {"height_A": -0.44, "neighbours_A": {"O": [2.33, 2.42, 2.86], "Ir": [2.61, 2.71, 2.95]}, "next_atom_beyond_those_A": 2.97, "Voronoi_volume_A3": 18.9, "from_the_nearest_Ir_site_A": 1.29, "Bader_charge_e": 2.14}, "emptiest_Ir_site_before_it_was_emptied": {"height_A": -1.02, "neighbours_A": {"O": [2.55], "Al": [2.61], "Ir": [2.66, 2.66, 2.67, 2.67, 2.7, 2.7, 2.72, 2.83, 2.83]}, "next_atom_beyond_those_A": 3.66, "Voronoi_volume_A3": 14.5}, "nearest_atom_to_that_site_now_A": 1.65, "Th_to_that_A": 1.65, "over_the_lowest_form_eV": {"r²SCAN": 0.0}}, {"form": "B", "Th": {"height_A": -0.52, "neighbours_A": {"O": [2.35, 2.51], "Ir": [2.62, 2.67, 2.92], "Al": [2.98]}, "next_atom_beyond_those_A": 3.06, "Voronoi_volume_A3": 18.9, "from_the_nearest_Ir_site_A": 1.15, "Bader_charge_e": 2.1}, "emptiest_Ir_site_before_it_was_emptied": {"height_A": -1.02, "neighbours_A": {"O": [2.55], "Al": [2.61], "Ir": [2.66, 2.66, 2.67, 2.67, 2.7, 2.7, 2.72, 2.83, 2.83]}, "next_atom_beyond_those_A": 3.66, "Voronoi_volume_A3": 14.5}, "nearest_atom_to_that_site_now_A": 1.72, "Th_to_that_A": 1.72, "over_the_lowest_form_eV": {"r²SCAN": 0.37}}, {"form": "C", "Th": {"height_A": -0.47, "neighbours_A": {"O": [2.23]}, "next_atom_beyond_those_A": 2.72, "Voronoi_volume_A3": 16.9, "from_the_nearest_Ir_site_A": 0.65, "Bader_charge_e": 1.99}, "emptiest_Ir_site_before_it_was_emptied": {"height_A": -3.23, "neighbours_A": {"Ir": [2.69, 2.69, 2.69, 2.7, 2.7, 2.7, 2.72, 2.72, 2.72, 2.72, 2.72, 2.72]}, "next_atom_beyond_those_A": 3.82, "Voronoi_volume_A3": 14.0}, "nearest_atom_to_that_site_now_A": 2.32, "Th_to_that_A": 4.74, "over_the_lowest_form_eV": {"r²SCAN": 1.52}}, {"form": "D", "Th": {"height_A": -0.45, "neighbours_A": {"O": [2.24]}, "next_atom_beyond_those_A": 2.71, "Voronoi_volume_A3": 17.0, "from_the_nearest_Ir_site_A": 0.74, "Bader_charge_e": 2.02}, "emptiest_Ir_site_before_it_was_emptied": {"height_A": -3.2, "neighbours_A": {"Ir": [2.72, 2.72, 2.72, 2.72, 2.72, 2.72, 2.72, 2.72, 2.72, 2.72, 2.72, 2.72]}, "next_atom_beyond_those_A": 3.77, "Voronoi_volume_A3": 14.2}, "nearest_atom_to_that_site_now_A": 2.08, "Th_to_that_A": 4.63, "over_the_lowest_form_eV": {"r²SCAN": 1.99}}], "lowest_form_over_the_lowest_state_of_Th_here_eV": {"r²SCAN": 0.0, "PBEsol": 0.0, "RPBE": 0.0}, "main_hops": [{"hop": 1, "between_forms": ["B", "D"], "atoms_that_move_A": [["Ir", 2.09], ["Th", 1.29]], "Th_at_the_top": {"height_A": -0.5, "neighbours_A": {"O": [2.36, 2.5, 2.97], "Ir": [2.63, 2.69, 2.97, 2.98], "Al": [2.85]}, "next_atom_beyond_those_A": 3.12, "Voronoi_volume_A3": 17.8, "Bader_charge_e": 2.07}, "top_over_its_two_ends_eV": {"r²SCAN": [2.09, 0.47]}, "top_over_the_lowest_form_eV": {"r²SCAN": 2.46}}, {"hop": 2, "between_forms": ["D", "C"], "atoms_that_move_A": [["Ir", 2.51]], "Ir_at_the_top": {"height_A": -3.28, "neighbours_A": {"Ir": [2.43, 2.5, 2.52, 2.55, 2.58, 2.6, 2.77, 2.95]}, "next_atom_beyond_those_A": 3.4, "Voronoi_volume_A3": 16.3, "Bader_charge_e": 0.1}, "top_over_its_two_ends_eV": {"r²SCAN": [0.87, 1.35]}, "top_over_the_lowest_form_eV": {"r²SCAN": 2.87}}], "lowest_route_along_[-101]": {"hops_in_a_repeat": 10, "repeat_A": {"[-101]": 4.08, "[1-21]": 2.36}, "highest_hop": 2, "migration_barrier_eV": {"r²SCAN": 2.87, "PBEsol": 3.18, "RPBE": 2.72}}, "lowest_route_along_[1-21]": {"hops_in_a_repeat": 10, "repeat_A": {"[-101]": 4.08, "[1-21]": 2.36}, "highest_hop": 2, "migration_barrier_eV": {"r²SCAN": 2.87, "PBEsol": 3.18, "RPBE": 2.72}}}, {"defect": "Th as an interstitial, or on a site beside an interstitial Ir atom", "not_calculated": "The learned potential put this defect's forms, and any routes that it found, over 1 eV above another's."}], "result": {"in the perfect crystal": {"carried_in_r²SCAN_by": "Th in place of Ir, with one Ir vacancy", "activation_energy_eV": {"r²SCAN": 3.0, "PBEsol": 3.38, "RPBE": 2.86}}, "along [-101]": {"carried_in_r²SCAN_by": "Th in place of Ir, with one Ir vacancy", "activation_energy_eV": {"r²SCAN": 2.87, "PBEsol": 3.18, "RPBE": 2.72}}, "along [1-21]": {"carried_in_r²SCAN_by": "Th in place of Ir, with one Ir vacancy", "activation_energy_eV": {"r²SCAN": 2.87, "PBEsol": 3.18, "RPBE": 2.72}}, "segregation_energy_eV_negative_if_bound": {"r²SCAN": -3.32, "PBEsol": -2.98, "RPBE": -3.06}, "easiest_direction_less_the_perfect_crystal_eV": {"r²SCAN": -0.13, "PBEsol": -0.2, "RPBE": -0.14}, "with_the_segregation_energy_counted": {"about": "That difference plus the segregation energy is the change in the activation energy of the flux of Th, while it's dilute and in equilibrium with the perfect crystal. A strongly bound one soon fills its sites, and then gains less.", "easiest_direction_less_the_perfect_crystal_eV": {"r²SCAN": -3.45, "PBEsol": -3.18, "RPBE": -3.2}, "agreement": "The methods agree on the sign. In r²SCAN, PBEsol and RPBE that flux has a lower activation energy along the interface. They span 0.27 eV, or 8% of the largest."}, "log10_rates": {"about": "The common logarithm of (kT/h) exp(−E/kT), per second, with that activation energy as E. The prefactor is assumed, and entropies and correlation are left out, so it may be off by a few powers of ten.", "at_100_C": {"easiest direction": {"r²SCAN": -25.9, "PBEsol": -30.1, "RPBE": -23.8, "spread": 6.3}, "perfect crystal": {"r²SCAN": -27.6, "PBEsol": -32.8, "RPBE": -25.7, "spread": 7.1}}, "at_400_C": {"easiest direction": {"r²SCAN": -8.3, "PBEsol": -10.7, "RPBE": -7.2, "spread": 3.5}, "perfect crystal": {"r²SCAN": -9.3, "PBEsol": -12.2, "RPBE": -8.3, "spread": 3.9}}}}, "structures": {"of": "Th in place of Ir, with one Ir vacancy, at the interface, relaxed in r²SCAN", "cell_A": [[8.1561, 4.7089, 0.0], [-8.1561, 4.7089, 0.0], [0.0, 0.0, 22.6307]], "interface_at_z_A": 11.32, "symbols": "O O O Al O O O Al O O O Al O O O Al Ir Ir Ir Ir Ir Ir Ir Ir Ir Ir Ir Ir Al O O O Al Al O O O Al Al O O O Al Al Al O O O Al Al O O O Al Al O O O Al Al Al O O O Al Al O O O Al Al O O O Al Al Al O O O Al Al O O O Al Al O O O Al Al Ir Ir Ir Ir Ir Ir Ir Ir Ir Ir Ir Ir Ir Ir Ir Ir Ir Ir Ir Ir Ir Ir Ir Ir Ir Ir Ir Ir Ir Ir Ir Ir Ir Ir Ir Ir Ir Ir Ir Ir Ir Ir Ir Ir Ir Ir Ir Ir Ir Ir Ir Ir Ir Ir Ir Ir Ir Ir Th", "lowest_form_A": [[1.31, 0.86, 19.34], [2.68, 3.06, 19.34], [0.09, 3.15, 19.34], [-1.36, 2.36, 19.86], [-2.77, 3.21, 19.34], [-1.4, 5.41, 19.34], [-3.99, 5.5, 19.34], [-5.44, 4.71, 19.86], [5.38, 3.21, 19.34], [6.76, 5.41, 19.34], [4.17, 5.5, 19.34], [2.72, 4.71, 19.86], [1.31, 5.57, 19.34], [2.68, 7.77, 19.34], [0.09, 7.86, 19.34], [-1.36, 7.06, 19.86], [0.06, 3.17, 21.89], [2.72, 3.08, 21.89], [1.31, 0.82, 21.89], [-4.02, 5.52, 21.89], [-1.36, 5.43, 21.89], [-2.77, 3.17, 21.89], [4.14, 5.52, 21.89], [6.8, 5.43, 21.89], [5.38, 3.17, 21.89], [0.06, 7.88, 21.89], [2.72, 7.78, 21.89], [1.31, 5.53, 21.89], [-0.08, -0.22, 12.38], [1.4, 3.74, 12.95], [0.1, 1.51, 12.8], [2.73, 1.56, 12.87], [-1.32, 2.3, 13.72], [1.39, 2.33, 14.17], [-1.34, 0.86, 15.0], [-0.09, 3.03, 15.02], [-2.6, 3.05, 14.99], [0.01, -0.03, 15.88], [-1.35, 2.33, 16.34], [0.02, 1.44, 17.2], [2.82, 1.61, 17.21], [1.27, 3.96, 17.21], [1.36, 2.35, 18.18], [0.0, -0.0, 18.44], [-4.08, 2.3, 12.36], [-2.63, 6.13, 12.95], [-4.03, 3.97, 12.85], [-1.38, 3.86, 12.82], [-5.4, 4.67, 13.79], [-2.68, 4.65, 14.03], [-5.42, 3.22, 15.03], [-4.15, 5.39, 15.03], [-6.67, 5.42, 15.03], [-4.06, 2.33, 15.87], [-5.42, 4.68, 16.36], [-4.05, 3.8, 17.2], [-1.26, 3.96, 17.2], [-2.81, 6.31, 17.22], [-2.71, 4.7, 18.18], [-4.08, 2.35, 18.44], [4.24, 2.36, 12.35], [5.52, 6.17, 12.85], [4.12, 3.98, 12.92], [6.64, 3.82, 12.94], [2.72, 4.66, 13.79], [5.44, 4.67, 14.07], [2.74, 3.22, 15.06], [4.0, 5.4, 15.04], [1.47, 5.4, 15.04], [4.1, 2.31, 15.89], [2.74, 4.69, 16.37], [4.1, 3.8, 17.22], [6.9, 3.97, 17.21], [5.35, 6.31, 17.2], [5.44, 4.7, 18.18], [4.08, 2.35, 18.45], [0.08, 4.69, 12.32], [1.42, 8.54, 12.93], [0.06, 6.32, 12.91], [2.64, 6.23, 12.91], [-1.34, 6.99, 13.83], [1.38, 7.02, 14.06], [-1.35, 5.55, 15.05], [-0.07, 7.75, 15.04], [-2.61, 7.76, 15.07], [0.01, 4.68, 15.88], [-1.35, 7.04, 16.38], [0.02, 6.15, 17.21], [2.82, 6.33, 17.21], [1.27, 8.67, 17.2], [1.36, 7.06, 18.18], [0.0, 4.7, 18.45], [1.35, 2.37, 1.46], [-0.02, 0.02, 1.46], [-1.37, 2.38, 1.42], [-1.37, 3.96, 3.63], [-2.73, 1.61, 3.63], [-0.02, 1.6, 3.64], [-0.04, 3.19, 5.83], [-1.37, 0.84, 5.87], [1.34, 0.82, 5.87], [1.33, 2.44, 8.01], [-0.02, 0.09, 8.13], [-1.35, 2.4, 8.08], [1.3, 4.24, 10.05], [-2.73, 4.73, 1.47], [-4.09, 2.38, 1.46], [-5.45, 4.73, 1.42], [-5.46, 6.31, 3.64], [-6.81, 3.96, 3.63], [-4.09, 3.95, 3.64], [-4.11, 5.54, 5.88], [-5.46, 3.18, 5.86], [-2.75, 3.18, 5.87], [-2.78, 4.76, 8.05], [-4.11, 2.42, 8.1], [-5.48, 4.8, 8.1], [-1.41, 3.97, 10.24], [-2.75, 6.32, 10.22], [-4.1, 4.03, 10.25], [5.43, 4.73, 1.47], [4.06, 2.38, 1.46], [2.71, 4.74, 1.43], [2.7, 6.32, 3.64], [1.34, 3.96, 3.62], [4.06, 3.96, 3.63], [4.08, 5.55, 5.84], [2.72, 3.18, 5.83], [5.42, 3.19, 5.85], [5.43, 4.77, 8.03], [4.03, 2.41, 8.1], [2.75, 4.74, 7.98], [6.7, 3.98, 10.22], [5.43, 6.32, 10.24], [4.0, 3.97, 10.24], [1.35, 7.09, 1.46], [-0.01, 4.74, 1.46], [-1.37, 7.09, 1.42], [-1.38, 8.66, 3.64], [-2.74, 6.31, 3.62], [-0.02, 6.32, 3.64], [-0.01, 7.9, 5.85], [-1.41, 5.55, 5.84], [1.34, 5.52, 5.86], [1.33, 7.1, 8.02], [-0.1, 4.76, 8.01], [-1.38, 7.13, 8.01], [2.75, 6.35, 10.25], [1.32, 8.57, 10.25], [-0.14, 6.39, 10.26], [1.54, 1.78, 10.88]], "top_of_the_easiest_route_A": [[1.31, 0.86, 19.34], [2.68, 3.06, 19.34], [0.09, 3.15, 19.34], [-1.36, 2.36, 19.86], [-2.77, 3.21, 19.34], [-1.4, 5.41, 19.34], [-3.99, 5.5, 19.34], [-5.44, 4.71, 19.86], [5.38, 3.21, 19.34], [6.76, 5.41, 19.34], [4.17, 5.5, 19.34], [2.72, 4.71, 19.86], [1.31, 5.57, 19.34], [2.68, 7.77, 19.34], [0.09, 7.86, 19.34], [-1.36, 7.06, 19.86], [0.06, 3.17, 21.89], [2.72, 3.08, 21.89], [1.31, 0.82, 21.89], [-4.02, 5.52, 21.89], [-1.36, 5.43, 21.89], [-2.77, 3.17, 21.89], [4.14, 5.52, 21.89], [6.8, 5.43, 21.89], [5.38, 3.17, 21.89], [0.06, 7.88, 21.89], [2.72, 7.78, 21.89], [1.31, 5.53, 21.89], [-0.05, -0.0, 12.34], [1.42, 3.88, 12.89], [0.11, 1.63, 12.94], [2.82, 1.69, 12.98], [-1.32, 2.38, 13.75], [1.38, 2.42, 14.1], [-1.35, 0.94, 15.03], [-0.08, 3.12, 15.04], [-2.6, 3.12, 15.02], [0.02, 0.04, 15.88], [-1.35, 2.39, 16.35], [0.01, 1.48, 17.21], [2.82, 1.66, 17.23], [1.27, 4.0, 17.21], [1.36, 2.37, 18.18], [0.0, 0.01, 18.45], [-4.04, 2.49, 12.26], [-2.58, 6.22, 12.92], [-4.07, 4.11, 12.9], [-1.43, 3.94, 12.87], [-5.39, 4.77, 13.92], [-2.69, 4.74, 14.06], [-5.44, 3.29, 15.05], [-4.13, 5.46, 15.09], [-6.66, 5.5, 15.07], [-4.06, 2.4, 15.88], [-5.42, 4.74, 16.42], [-4.06, 3.83, 17.22], [-1.26, 4.0, 17.21], [-2.8, 6.35, 17.23], [-2.71, 4.72, 18.18], [-4.07, 2.36, 18.45], [4.32, 2.57, 12.47], [5.51, 6.28, 12.83], [4.15, 4.14, 13.0], [6.7, 3.93, 12.94], [2.72, 4.79, 13.79], [5.46, 4.78, 14.1], [2.72, 3.3, 15.06], [4.0, 5.5, 15.06], [1.48, 5.5, 15.02], [4.1, 2.4, 15.89], [2.74, 4.74, 16.36], [4.1, 3.84, 17.22], [6.9, 4.01, 17.21], [5.35, 6.35, 17.21], [5.44, 4.72, 18.18], [4.08, 2.36, 18.45], [0.01, 4.76, 12.38], [1.48, 8.73, 12.86], [0.1, 6.41, 12.93], [2.68, 6.34, 12.83], [-1.3, 7.09, 13.83], [1.4, 7.13, 14.02], [-1.34, 5.64, 15.05], [-0.05, 7.84, 15.03], [-2.6, 7.83, 15.06], [0.03, 4.75, 15.88], [-1.35, 7.08, 16.38], [0.02, 6.19, 17.21], [2.82, 6.36, 17.22], [1.27, 8.7, 17.22], [1.36, 7.07, 18.18], [0.0, 4.72, 18.44], [1.35, 2.32, 1.47], [-0.01, -0.04, 1.45], [-1.37, 2.32, 1.41], [-1.37, 3.86, 3.62], [-2.75, 1.52, 3.62], [-0.03, 1.52, 3.61], [-0.02, 3.09, 5.84], [-1.42, 0.75, 5.83], [1.3, 0.72, 5.81], [1.35, 2.19, 8.06], [-0.08, -0.08, 7.97], [-1.45, 2.26, 7.98], [1.3, 3.66, 10.22], [-0.08, 1.32, 10.16], [-2.72, 4.68, 1.45], [-4.09, 2.31, 1.45], [-5.45, 4.68, 1.4], [-5.45, 6.22, 3.62], [-6.82, 3.87, 3.6], [-4.08, 3.87, 3.59], [-4.07, 5.44, 5.82], [-5.46, 3.12, 5.74], [-2.75, 3.08, 5.83], [-2.73, 4.6, 7.98], [-5.46, 4.68, 7.91], [-1.47, 3.64, 10.19], [-2.69, 6.05, 10.21], [-4.1, 3.32, 9.74], [5.43, 4.67, 1.47], [4.07, 2.33, 1.47], [2.71, 4.68, 1.42], [2.71, 6.23, 3.63], [1.36, 3.88, 3.64], [4.05, 3.88, 3.64], [4.03, 5.46, 5.93], [2.7, 3.05, 5.86], [5.41, 3.09, 5.83], [5.41, 4.64, 8.04], [4.06, 2.19, 8.11], [2.7, 4.42, 8.09], [6.78, 3.64, 10.18], [5.48, 5.92, 10.35], [4.06, 3.7, 10.22], [1.35, 7.02, 1.46], [-0.01, 4.67, 1.46], [-1.36, 7.03, 1.42], [-1.38, 8.57, 3.63], [-2.72, 6.23, 3.61], [-0.0, 6.22, 3.63], [-0.03, 7.79, 5.85], [-1.35, 5.45, 5.83], [1.34, 5.46, 5.93], [2.49, 6.85, 8.03], [-0.05, 4.59, 8.08], [-1.38, 6.96, 7.97], [2.63, 5.9, 10.43], [1.22, 8.13, 9.79], [-0.03, 5.98, 10.23], [2.67, 0.78, 10.91]]}, "run_times": ["search for forms and paths on the learned potential PET-MAD, 13 runs (107 to 152 atoms): 1 to 3,549 s each on 8 vCPUs (AMD EPYC, Intel Xeon).", "search for forms and paths on the learned potential PET-MAD, 2 runs (151 to 153 atoms): 2,171 to 6,119 s each on 16 vCPUs (AMD EPYC, Intel Xeon).", "force constants on the learned potential PET-MAD, from which DFT's optimiser starts, 5 runs (151 to 152 atoms): 42 to 200 s each on 8 vCPUs (Intel Xeon).", "r²SCAN relaxations of forms, paths and saddles in the DFT code, 5 runs (151 to 152 atoms): 27 to 143 s each on one H100.", "r²SCAN single point, with a search for lower electronic states, in the DFT code, 7 runs (151 to 152 atoms): 50 to 73 s each on one H100.", "PBEsol stresses of the perfect crystal, for its lattice, in the DFT code (1 atoms): 5 s on 16 vCPUs (AMD EPYC).", "PBEsol single point, with a search for lower electronic states, in the DFT code, 4 runs (108 to 152 atoms): 28 to 37 s each on one H100.", "RPBE stresses of the perfect crystal, for its lattice, in the DFT code (1 atoms): 5 s on 16 vCPUs (AMD EPYC).", "RPBE single point, with a search for lower electronic states, in the DFT code, 4 runs (108 to 152 atoms): 28 to 39 s each on one H100.", "r²SCAN single point, with a search for lower electronic states, in the DFT code, 2 runs (108 to 152 atoms): 49 to 50 s each on one H200.", "PBEsol single point, with a search for lower electronic states, in the DFT code, 2 runs (108 to 152 atoms): 22 to 23 s each on one H200.", "RPBE single point, with a search for lower electronic states, in the DFT code, 2 runs (108 to 152 atoms): 22 to 24 s each on one H200.", "r²SCAN relaxations of forms, paths and saddles in the DFT code, 5 runs (107 to 108 atoms): 714 to 2,849 s each on 8 vCPUs (Intel Xeon).", "r²SCAN single point, with a search for lower electronic states, in the DFT code, 5 runs (107 to 108 atoms): 349 to 756 s each on 16 vCPUs (AMD EPYC, Intel Xeon, Intel Xeon 6975P-C).", "PBEsol single point, with a search for lower electronic states, in the DFT code, 2 runs (107 atoms): 189 to 250 s each on 16 vCPUs (Intel Xeon, Intel Xeon 6975P-C).", "RPBE single point, with a search for lower electronic states, in the DFT code, 2 runs (107 atoms): 260 to 735 s each on 16 vCPUs (Intel Xeon, Intel Xeon 6975P-C)."]}